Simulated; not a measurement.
{"solid": "V8C7", "about": "A crystal that was calculated as a possible film or rival in conductors' atomic layer deposition. It may be unstable, or no solid at these temperatures. It was relaxed from a database's structure, with no shaking. No other forms were searched, so this needn't be the lowest or the usual one.", "method": "Plane-wave PAW DFT, with no Hubbard U or spin–orbit coupling. rev-vdW-DF2 made the structures, and the other functionals are single points on those. Each energy had a search for lower electronic states, and is extrapolated to no smearing. optB88-vdW is close kin to rev-vdW-DF2, so their agreement shows little, and RPBE has no dispersion, which leaves layered and molecular crystals strained or unbound. Every functional's thermal terms come from rev-vdW-DF2's harmonic phonons (by phonopy), at a fixed volume, with no electronic, magnetic or configurational entropy. Melting, sublimation and other changes of phase are ignored.", "lab_check": "This sort of solid hasn't been checked against measurements here.", "formation_in_eV_an_atom": {"from": "solid V and graphite", "static_energy": {"rev-vdW-DF2": -0.613, "r²SCAN+rVV10": -0.667, "optB88-vdW": -0.598, "RPBE": -0.528}, "agreement_on_that": "The methods agree on the sign, and range over 0.14 eV an atom, or 23% of their mean.", "enthalpy_at_298_K": {"rev-vdW-DF2": -0.632, "r²SCAN+rVV10": -0.687, "optB88-vdW": -0.618, "RPBE": -0.547}, "free_energy_at_200_°C": {"rev-vdW-DF2": -0.602, "r²SCAN+rVV10": -0.657, "optB88-vdW": -0.588, "RPBE": -0.518}, "free_energy_at_300_°C": {"rev-vdW-DF2": -0.597, "r²SCAN+rVV10": -0.651, "optB88-vdW": -0.582, "RPBE": -0.512}, "free_energy_at_400_°C": {"rev-vdW-DF2": -0.591, "r²SCAN+rVV10": -0.646, "optB88-vdW": -0.577, "RPBE": -0.506}}, "in_rev-vdW-DF2": {"space_group": "P4_332 (212)", "volume_in_Å³_an_atom": 9.51, "shortest_distances_in_Å": {"C–C": 2.904, "C–V": 1.918, "V–V": 2.836}, "structure": {"cell": {"a_Å": 8.293, "b_Å": 8.293, "c_Å": 8.293, "alpha": 90.0, "beta": 90.0, "gamma": 90.0}, "fractional_positions": "V 0.3778 0.3778 0.3778; V 0.1278 0.3722 0.6278; V 0.6278 0.1278 0.3722; V 0.3722 0.6278 0.1278; V 0.1222 0.6222 0.8778; V 0.8778 0.1222 0.6222; V 0.6222 0.8778 0.1222; V 0.8722 0.8722 0.8722; V 0.1437 0.3725 0.1194; V 0.8937 0.6306 0.6225; V 0.3937 0.8694 0.3775; V 0.3694 0.1225 0.6063; V 0.6306 0.6225 0.8937; V 0.3775 0.3937 0.8694; V 0.1225 0.6063 0.3694; V 0.1194 0.1437 0.3725; V 0.3725 0.1194 0.1437; V 0.1275 0.8806 0.6437; V 0.6194 0.3563 0.6275; V 0.6275 0.6194 0.3563; V 0.3806 0.8563 0.8725; V 0.8806 0.6437 0.1275; V 0.8725 0.3806 0.8563; V 0.6437 0.1275 0.8806; V 0.8563 0.8725 0.3806; V 0.3563 0.6275 0.6194; V 0.6225 0.8937 0.6306; V 0.8775 0.1063 0.1306; V 0.8694 0.3775 0.3937; V 0.1306 0.8775 0.1063; V 0.6063 0.3694 0.1225; V 0.1063 0.1306 0.8775; C 0.1250 0.1250 0.1250; C 0.8750 0.6250 0.3750; C 0.3750 0.8750 0.6250; C 0.6250 0.3750 0.8750; C 0.1250 0.6290 0.6210; C 0.8750 0.1290 0.8790; C 0.3750 0.3710 0.1210; C 0.8710 0.3790 0.6250; C 0.1290 0.8790 0.8750; C 0.1210 0.3750 0.3710; C 0.3790 0.6250 0.8710; C 0.6210 0.1250 0.6290; C 0.6290 0.6210 0.1250; C 0.3710 0.1210 0.3750; C 0.8790 0.8750 0.1290; C 0.6250 0.8710 0.3790; C 0.1250 0.3742 0.8758; C 0.8750 0.8742 0.6242; C 0.3750 0.6258 0.3758; C 0.1258 0.1242 0.6250; C 0.8742 0.6242 0.8750; C 0.3758 0.3750 0.6258; C 0.1242 0.6250 0.1258; C 0.8758 0.1250 0.3742; C 0.3742 0.8758 0.1250; C 0.6258 0.3758 0.3750; C 0.6242 0.8750 0.8742; C 0.6250 0.1258 0.1242"}, "phonons": {"atoms_in_the_supercell": 60, "highest_in_cm⁻¹_with_no_LO–TO_splitting": 797, "zero_point_energy_in_eV_an_atom": 0.084, "entropy_at_298_K_in_J/K_a_mole_of_formula_units": 197.8}}, "run_times": ["rev-vdW-DF2 relaxation of a crystal (60 atoms): 21 s on 16 vCPUs (AMD EPYC).", "rev-vdW-DF2 single point, with a search for lower electronic states (60 atoms): 219 s on 16 vCPUs (Intel Xeon).", "r²SCAN+rVV10 single point, with a search for lower electronic states (60 atoms): 196 s on 16 vCPUs (AMD EPYC).", "optB88-vdW single point, with a search for lower electronic states (60 atoms): 71 s on 16 vCPUs (AMD EPYC).", "RPBE single point, with a search for lower electronic states (60 atoms): 134 s on 16 vCPUs (Intel Xeon).", "rev-vdW-DF2 forces for phonopy's finite displacements, in the DFT code (60 atoms): 193 s on 16 vCPUs (AMD EPYC)."]}